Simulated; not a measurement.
{"series": "A film of HfO₂, 8 cation planes thick, at the polar bulk's lattice, between N-ended TiN(111) electrodes", "what_changes": "the film's phase, on a face of the fluorite's cube", "about": "These values are gathered from the members' own records, and the series may have further members that aren't given here. A pair of members is compared in the methods that have both. The methods disagree on it if two put it in opposite orders, each by more than any stated margin, and it's otherwise too close to tell if one is within that margin. Signs are counted likewise. A percentage is null where the mean size is within the margin. Agreement between methods doesn't show that they're right.", "quantities": [{"quantity": "the mean of the two faces' electron barriers, with HSE06's band edges, in eV", "methods_and_checks": ["Each is a shorted, periodic stack at 0 K, relaxed in r²SCAN+rVV10 in VASP from one domain, with interfaces that the learned potential PET-MAD proposed. The other methods are single points on that structure. The electrodes are strained onto the film, by amounts and in cells that can differ between members. An alloy is one ordered arrangement. A stack with an electrode of pure Fe, Co or Ni has collinear spin, and any other has no spin, even if it's magnetic. A barrier is the distance from the Fermi level to the film's band edge, extrapolated to its outermost cations along the straight line of the electrostatic potential at its middle's atoms, whose slope is the field. In a polar (001) fluorite that line is fitted with a tail from each face, which falls to 31% a plane, so its field is the one that the middle would have without the faces' distortions. The values with HSE06's edges are r²SCAN+rVV10's, moved by HSE06's shift of the edge in the film's bulk, so for one bulk their changes are r²SCAN+rVV10's own. These ideal interfaces miss our marks against measured ones, which are rough, oxidised and full of defects. Our 52 barriers with HSE06's edges are a mean of 0.6 eV (28%) off, counting three that we couldn't calculate as wholly wrong, and their changes between electrodes 0.47 eV (94%), with 71% of signs right. In GaN the Fermi level always came out too near the valence band, by up to 1.2 eV. In our own tests, HSE06 in the whole stack differed from its edges alone by a mean of 0.15 eV, and by up to 0.7 (25%). An electrode twice as thick moved two stacks' barriers by up to 0.07 eV (3%), and Quantum ESPRESSO matched VASP's PBEsol barriers to a mean of 0.01 eV (under 1%). Faces of nearly the same energy can have very different barriers, and the search can miss a lower one. Between HfO₂, Hf₀.₅Zr₀.₅O₂ and ZrO₂ on one electrode, beyond the usual shift between those films, 30% of the barriers differed by over 0.25 eV (14% of their mean), and the worst by 2.5 eV, which can reverse the change on switching. So such a difference may come from the face that was found, and not from the film or electrode."], "members": [{"member": "monoclinic (P2₁/c)", "note": "The film is reconstructed at a face, which can move a barrier by several tenths of an eV. It has doubts on a distorted electrode.", "HSE06's edges on r²SCAN+rVV10's line-up": 2.38}, {"member": "polar (Pca2₁)", "note": "The film is reconstructed at a face, which can move a barrier by several tenths of an eV. It has doubts on a distorted electrode.", "HSE06's edges on r²SCAN+rVV10's line-up": 4.29}, {"member": "tetragonal (P4₂/nmc)", "note": "The film is reconstructed at a face, which can move a barrier by several tenths of an eV. It has doubts on a distorted electrode.", "HSE06's edges on r²SCAN+rVV10's line-up": 2.25}]}, {"quantity": "the mean of the two faces' electron barriers, in eV", "methods_and_checks": ["Each is a shorted, periodic stack at 0 K, relaxed in r²SCAN+rVV10 in VASP from one domain, with interfaces that the learned potential PET-MAD proposed. The other methods are single points on that structure. The electrodes are strained onto the film, by amounts and in cells that can differ between members. An alloy is one ordered arrangement. A stack with an electrode of pure Fe, Co or Ni has collinear spin, and any other has no spin, even if it's magnetic. A barrier is the distance from the Fermi level to the film's band edge, extrapolated to its outermost cations along the straight line of the electrostatic potential at its middle's atoms, whose slope is the field. In a polar (001) fluorite that line is fitted with a tail from each face, which falls to 31% a plane, so its field is the one that the middle would have without the faces' distortions. These ideal interfaces miss our marks against measured ones, which are rough, oxidised and full of defects. Our 52 barriers with HSE06's edges are a mean of 0.6 eV (28%) off, counting three that we couldn't calculate as wholly wrong, and their changes between electrodes 0.47 eV (94%), with 71% of signs right. In GaN the Fermi level always came out too near the valence band, by up to 1.2 eV. In our own tests, HSE06 in the whole stack differed from its edges alone by a mean of 0.15 eV, and by up to 0.7 (25%). An electrode twice as thick moved two stacks' barriers by up to 0.07 eV (3%), and Quantum ESPRESSO matched VASP's PBEsol barriers to a mean of 0.01 eV (under 1%). Faces of nearly the same energy can have very different barriers, and the search can miss a lower one. Between HfO₂, Hf₀.₅Zr₀.₅O₂ and ZrO₂ on one electrode, beyond the usual shift between those films, 30% of the barriers differed by over 0.25 eV (14% of their mean), and the worst by 2.5 eV, which can reverse the change on switching. So such a difference may come from the face that was found, and not from the film or electrode."], "members": [{"member": "monoclinic (P2₁/c)", "note": "The film is reconstructed at a face, which can move a barrier by several tenths of an eV. It has doubts on a distorted electrode.", "r²SCAN+rVV10": 1.98, "PBEsol": 1.71, "LDA": 1.65, "RPBE": 1.82, "TASK": 2.46}, {"member": "polar (Pca2₁)", "note": "The film is reconstructed at a face, which can move a barrier by several tenths of an eV. It has doubts on a distorted electrode.", "r²SCAN+rVV10": 3.86, "PBEsol": 3.5, "LDA": 3.41, "RPBE": 3.62, "TASK": 4.47}, {"member": "tetragonal (P4₂/nmc)", "note": "The film is reconstructed at a face, which can move a barrier by several tenths of an eV. It has doubts on a distorted electrode.", "r²SCAN+rVV10": 1.87, "PBEsol": 1.64, "LDA": 1.58, "RPBE": 1.8, "TASK": 2.29}], "agreement": {"margin": 0.05, "all methods": {"on_each_member's_sign": {"agree": 3, "disagree": 0}, "on_each_pair's_order": {"agree": 2, "disagree": 0, "too_close_to_tell": 1}}, "PBEsol against r²SCAN+rVV10": {"on_each_member's_sign": {"agree": 3, "disagree": 0}, "on_each_pair's_order": {"agree": 3, "disagree": 0}, "mean_difference": -0.287, "mean_absolute_difference_as_percent_of_the_mean_size": 11.2, "mean_absolute_difference_in_changes_between_members_as_percent_of_their_mean_size": 6.5}, "LDA against r²SCAN+rVV10": {"on_each_member's_sign": {"agree": 3, "disagree": 0}, "on_each_pair's_order": {"agree": 3, "disagree": 0}, "mean_difference": -0.357, "mean_absolute_difference_as_percent_of_the_mean_size": 13.9, "mean_absolute_difference_in_changes_between_members_as_percent_of_their_mean_size": 8.0}, "RPBE against r²SCAN+rVV10": {"on_each_member's_sign": {"agree": 3, "disagree": 0}, "on_each_pair's_order": {"agree": 2, "disagree": 0, "too_close_to_tell": 1}, "mean_difference": -0.157, "mean_absolute_difference_as_percent_of_the_mean_size": 6.1, "mean_absolute_difference_in_changes_between_members_as_percent_of_their_mean_size": 8.5}, "TASK against r²SCAN+rVV10": {"on_each_member's_sign": {"agree": 3, "disagree": 0}, "on_each_pair's_order": {"agree": 3, "disagree": 0}, "mean_difference": 0.503, "mean_absolute_difference_as_percent_of_the_mean_size": 19.6, "mean_absolute_difference_in_changes_between_members_as_percent_of_their_mean_size": 9.5}}}, {"quantity": "the energy over the polar capacitor's, in meV per formula unit", "methods_and_checks": ["Each is a shorted, periodic stack at 0 K, relaxed in r²SCAN+rVV10 in VASP from one domain, with interfaces that the learned potential PET-MAD proposed. The other methods are single points on that structure. The electrodes are strained onto the film, by amounts and in cells that can differ between members. An alloy is one ordered arrangement. A stack with an electrode of pure Fe, Co or Ni has collinear spin, and any other has no spin, even if it's magnetic. These energies have no measured values to be checked against. Faces of nearly the same energy can have very different barriers, and the search can miss a lower one. Between HfO₂, Hf₀.₅Zr₀.₅O₂ and ZrO₂ on one electrode, beyond the usual shift between those films, 30% of the barriers differed by over 0.25 eV (14% of their mean), and the worst by 2.5 eV, which can reverse the change on switching. So such a difference may come from the face that was found, and not from the film or electrode."], "members": [{"member": "monoclinic (P2₁/c)", "note": "The film is reconstructed at a face, which can move a barrier by several tenths of an eV. It has doubts on a distorted electrode.", "r²SCAN+rVV10": 12.49, "PBEsol": -9.84, "LDA": 31.34, "RPBE": -126.43}, {"member": "tetragonal (P4₂/nmc)", "note": "The film is reconstructed at a face, which can move a barrier by several tenths of an eV. It has doubts on a distorted electrode.", "r²SCAN+rVV10": 135.88, "PBEsol": 112.85, "LDA": 155.43, "RPBE": -6.72}], "agreement": {"margin": 3.0, "all methods": {"on_each_member's_sign": {"agree": 0, "disagree": 2}, "on_each_pair's_order": {"agree": 1, "disagree": 0}}, "PBEsol against r²SCAN+rVV10": {"on_each_member's_sign": {"agree": 1, "disagree": 1}, "on_each_pair's_order": {"agree": 1, "disagree": 0}, "mean_difference": -22.7, "mean_absolute_difference_as_percent_of_the_mean_size": 30.6, "mean_absolute_difference_in_changes_between_members_as_percent_of_their_mean_size": 0.6}, "LDA against r²SCAN+rVV10": {"on_each_member's_sign": {"agree": 2, "disagree": 0}, "on_each_pair's_order": {"agree": 1, "disagree": 0}, "mean_difference": 19.2, "mean_absolute_difference_as_percent_of_the_mean_size": 25.9, "mean_absolute_difference_in_changes_between_members_as_percent_of_their_mean_size": 0.6}, "RPBE against r²SCAN+rVV10": {"on_each_member's_sign": {"agree": 0, "disagree": 2}, "on_each_pair's_order": {"agree": 1, "disagree": 0}, "mean_difference": -141.0, "mean_absolute_difference_as_percent_of_the_mean_size": 189.7, "mean_absolute_difference_in_changes_between_members_as_percent_of_their_mean_size": 3.0}}}]}